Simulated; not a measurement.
{"series": "Adsorption of the radicals CH3, NH2, OH and F on hydroxylated monoclinic HfO₂(001), with 7.6 bridging OH per nm²", "what_changes": "the element", "about": "These values are gathered from the members' own records, and the series may have further members that aren't given here. A pair of members is compared in the methods that have both. The methods disagree on it if two put it in opposite orders, each by more than any stated margin, and it's otherwise too close to tell if one is within that margin. Signs are counted likewise. A percentage is null where the mean size is within the margin. Agreement between methods doesn't show that they're right.", "quantities": [{"quantity": "adsorption energy, in eV", "methods_and_checks": ["Plane-wave PAW DFT, with one adsorbate in a periodic slab's cell. A learned potential proposed the poses, r²SCAN+rVV10 relaxed the best, and the other functionals took its lowest structure, which they relaxed again on metals and left as it was elsewhere, so another form may be lower in them. Each value is for the lowest structure found in which the adsorbate stays whole, counted from the clean slab and the free adsorbate, and is negative for binding. A member that reacted in every start, or in effect in its lowest structure, is missing. Reactions weren't searched for and no barrier was calculated, so a member with no remark on a lower product may be only metastable too. Members can also differ in their cell, as each one's coverage shows, and unlike surfaces in their slab's thickness and in how fully they're ended."], "members": [{"member": "NH2", "note": "0.9 per nm²; N bonded to the surface's Hf at 2.30 Å; its class is unchecked against measurements", "r²SCAN+rVV10": -1.04, "rev-vdW-DF2": -1.03, "RPBE-D3": -0.87, "HSE06-D3": -0.9, "ωB97M-V": -0.91}, {"member": "OH", "note": "0.9 per nm²; O bonded to the surface's Hf at 2.14 Å, hydrogen-bonded; its class is unchecked against measurements", "r²SCAN+rVV10": -1.53, "rev-vdW-DF2": -1.63, "RPBE-D3": -1.34, "HSE06-D3": -1.25, "ωB97M-V": -1.21}, {"member": "F", "note": "0.9 per nm²; F bonded to the surface's Hf at 2.10 Å, with 2 Hf–O bonds of the slab opened; its class is unchecked against measurements", "r²SCAN+rVV10": -2.74, "rev-vdW-DF2": -2.87, "RPBE-D3": -2.51, "HSE06-D3": -2.32, "ωB97M-V": -2.31}], "agreement": {"margin": 0.05, "all methods": {"on_each_member's_sign": {"agree": 3, "disagree": 0}, "on_each_pair's_order": {"agree": 3, "disagree": 0}}, "rev-vdW-DF2 against r²SCAN+rVV10": {"on_each_member's_sign": {"agree": 3, "disagree": 0}, "on_each_pair's_order": {"agree": 3, "disagree": 0}, "mean_difference": -0.0733, "mean_absolute_difference_as_percent_of_the_mean_size": 4.5, "mean_absolute_difference_in_changes_between_members_as_percent_of_their_mean_size": 8.2}, "RPBE-D3 against r²SCAN+rVV10": {"on_each_member's_sign": {"agree": 3, "disagree": 0}, "on_each_pair's_order": {"agree": 3, "disagree": 0}, "mean_difference": 0.197, "mean_absolute_difference_as_percent_of_the_mean_size": 11.1, "mean_absolute_difference_in_changes_between_members_as_percent_of_their_mean_size": 3.5}, "HSE06-D3 against r²SCAN+rVV10": {"on_each_member's_sign": {"agree": 3, "disagree": 0}, "on_each_pair's_order": {"agree": 3, "disagree": 0}, "mean_difference": 0.28, "mean_absolute_difference_as_percent_of_the_mean_size": 15.8, "mean_absolute_difference_in_changes_between_members_as_percent_of_their_mean_size": 16.5}, "ωB97M-V against r²SCAN+rVV10": {"on_each_member's_sign": {"agree": 3, "disagree": 0}, "on_each_pair's_order": {"agree": 3, "disagree": 0}, "mean_difference": 0.293, "mean_absolute_difference_as_percent_of_the_mean_size": 16.6, "mean_absolute_difference_in_changes_between_members_as_percent_of_their_mean_size": 17.6}}}]}